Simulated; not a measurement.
{"subject": "Diffusion of C along the coincidence interface of Ir(111) with two sheets of graphene", "series": ["Solutes and the host's own atoms diffusing along the coincidence interface of Ir(111) with two sheets of graphene, in which the moving element changes", "Diffusion of C along interfaces of Ir (fcc), in which the liner or cap changes"], "method": "Plane-wave PAW r²SCAN+rVV10, at a cutoff of 570 eV, with no spin–orbit coupling, zero-point energy, tunnelling or entropy. The periodic cell has 142 sites and one defect, 9.8 Å from its images. Its size is fixed, as are the atoms at its second interface, 14.4 Å away through the Ir and 6.8 Å on the other side. The sheets were kept from sliding as a whole. The perfect crystal's cell has 108 sites, and meshes that are about as dense. A learned potential proposed the defect's forms and the hops between them, some of several atoms at once, from 4.5 Å into the Ir, where heights are negative, to 1.0 Å beyond the interface. The guest wasn't tried on the sites of the C or inside that, where it may lie lower. An optimiser of ours then relaxed on r²SCAN+rVV10's forces the forms that might be lowest, and the forms and saddles of the lowest routes, aiming at 0.03 eV/Å, on 6 k-points and with a Gaussian smearing of 0.25 eV. Those runs had no spin. Hops in which atoms pass from site to site in a ring round the cell were left out. Each relaxed hop was traced from end to end, in steps that move no atom by more than about 1 Å, so a short one may have no points but its ends and its top. No frequencies were calculated. Each energy is a single point on 36 k-points, with a search for lower electronic states, extrapolated from a smearing of 0.15 eV. There the program solves a few k-points and interpolates to the rest, and the search's trials take a coarser mesh. The other methods are such single points on r²SCAN+rVV10's deciding structures, on 36 k-points, scaled to their own volume of Ir: rev-vdW-DF2 (390 eV, lengths × 1.0068) and RPBE+D4 (390 eV, lengths × 0.9969). Lengths, charges and moments are r²SCAN+rVV10's. A route is a chain of hops that carries C on without end, at least partly along the named direction, and its migration barrier is its highest point over that defect's lowest form. Each activation energy counts from the lowest state in its own cell, so where the interface binds the mover it can have a higher one than the crystal and still carry more. An activation energy adds the cost of forming that defect from the lowest state of C in the same cell, with the host's atoms taken from or given to the perfect crystal. C was made to travel only as an interstitial.", "known_errors": "In random cases without a gap, a second search, twice as hard and on another potential, changed the easiest direction's value by 0.03 eV on average (2% of the mean value), and by over 0.1 eV in 4 of 32, and the other direction's by 0.02 eV on average (1% of the mean value), and by over 0.1 eV in 3 of 32. In tests, mostly of metals' grain boundaries, a new search in a cell of about twice the area changed the easiest direction's value by 0.15 eV on average (8% of the mean value), and by over 0.1 eV in 7 of 12, and the other direction's by 0.13 eV on average (6% of the mean value), and by over 0.1 eV in 3 of 11. One ordered boundary or interface at 0 K isn't a real one, which is more disordered and has many routes.", "lab_check": "This sort missed its lab check, of activation energies along wires' interfaces. Differences between liners or caps were off by 0.39 eV, or 128% of their measured size. Real liners and caps are often amorphous, and ours are crystals.", "clean_interface": {"method": "r²SCAN+rVV10", "surface_cells_of_wire_and_partner": [13, 16], "angle_between_their_shortest_lattice_vectors_deg": 13.9, "wire_strain_percent": 0, "partner_principal_strains_percent": [-0.5, -0.5], "wire_thickness_A": 14.4, "partner_thickness_A": 6.8, "wire_atoms_in_a_full_layer": 13, "wire_atoms_added_at_the_interface": 0, "wires_outer_layers": [{"atoms": 13, "spacing_from_the_partners_first_layer_A": 3.46}], "pairs_across_the_interface": {"Ir-C": {"shortest_A": 3.44}}, "work_of_separation_J_m2": 0.58, "work_of_parting_one_layer_within_the_wire_J_m2": 6.01, "found_by": "learned potentials' searches over translations and the number of the wire's atoms, with the lowest forms relaxed in r²SCAN+rVV10. The orientation and termination were chosen, and the interface was kept sharp."}, "in_the_perfect_crystal": [{"defect": "C on a site", "searched": {"PET-MAD": {"starts": 5, "forms": 1}, "r²SCAN+rVV10": {"forms": 1}}, "forms": [{"form": "A", "C": {"neighbours_A": {"Ir": [1.99, 1.99, 1.99, 1.99, 2.06]}, "next_atom_beyond_those_A": 3.3, "Voronoi_volume_A3": 11.3, "from_the_nearest_Ir_site_A": 1.84, "Bader_charge_e": -0.59}, "over_the_lowest_form_eV": {"r²SCAN+rVV10": 0.0}}], "lowest_form_over_the_lowest_state_of_C_here_eV": {"r²SCAN+rVV10": 0.72, "rev-vdW-DF2": 0.78, "RPBE+D4": 1.45}}, {"defect": "C as an interstitial", "searched": {"PET-MAD": {"starts": 23, "forms": 2, "paths": 8}, "r²SCAN+rVV10": {"forms": 2, "paths": 1}}, "forms": [{"form": "A", "C": {"neighbours_A": {"Ir": [2.03, 2.03, 2.03, 2.03, 2.03, 2.03]}, "next_atom_beyond_those_A": 3.36, "Voronoi_volume_A3": 8.3, "Bader_charge_e": -0.67}, "over_the_lowest_form_eV": {"r²SCAN+rVV10": 0.0}}, {"form": "B", "C": {"neighbours_A": {"Ir": [1.89, 1.89, 1.89, 1.89]}, "next_atom_beyond_those_A": 3.19, "Voronoi_volume_A3": 10.1, "Bader_charge_e": -0.51}, "over_the_lowest_form_eV": {"r²SCAN+rVV10": 0.7}}], "lowest_form_over_the_lowest_state_of_C_here_eV": {"r²SCAN+rVV10": 0.0, "rev-vdW-DF2": 0.0, "RPBE+D4": 0.0}, "main_hops": [{"hop": 1, "between_forms": ["A", "B"], "atoms_that_move_A": [["C", 1.66]], "C_at_the_top": {"neighbours_A": {"Ir": [1.85, 1.85, 1.85]}, "next_atom_beyond_those_A": 2.42, "Voronoi_volume_A3": 9.4, "Bader_charge_e": -0.49}, "top_over_its_two_ends_eV": {"r²SCAN+rVV10": [1.61, 0.91]}, "top_over_the_lowest_form_eV": {"r²SCAN+rVV10": 1.61}}], "lowest_route_in_any_direction": {"hops_in_a_repeat": 2, "repeat_A": 2.72, "highest_hop": 1, "migration_barrier_eV": {"r²SCAN+rVV10": 1.61, "rev-vdW-DF2": 1.57, "RPBE+D4": 1.78}}}], "at_the_interface": [{"defect": "C on a site", "searched": {"PET-MAD": {"starts": 26, "forms": 11}, "r²SCAN+rVV10": {"forms": 4}}, "forms": [{"form": "A", "C": {"height_A": -0.77, "neighbours_A": {"Ir": [1.91, 1.91, 1.94]}, "next_atom_beyond_those_A": 2.66, "Voronoi_volume_A3": 13.6, "from_the_nearest_Ir_site_A": 1.8, "Bader_charge_e": -0.53}, "over_the_lowest_form_eV": {"r²SCAN+rVV10": 0.0}}, {"form": "B", "C": {"height_A": -0.77, "neighbours_A": {"Ir": [1.9, 1.91, 1.94]}, "next_atom_beyond_those_A": 2.68, "Voronoi_volume_A3": 13.6, "from_the_nearest_Ir_site_A": 1.81, "Bader_charge_e": -0.53}, "over_the_lowest_form_eV": {"r²SCAN+rVV10": 0.01}}], "lowest_form_over_the_lowest_state_of_C_here_eV": {"r²SCAN+rVV10": 1.47, "rev-vdW-DF2": 1.36, "RPBE+D4": 1.84}}, {"defect": "C as an interstitial", "searched": {"PET-MAD": {"starts": 103, "forms": 40, "paths": 145}, "r²SCAN+rVV10": {"forms": 8, "paths": 7, "further_tops_looked_at": 5}}, "forms": [{"form": "A", "C": {"height_A": -0.73, "neighbours_A": {"Ir": [1.92, 1.92, 1.92]}, "next_atom_beyond_those_A": 2.64, "Voronoi_volume_A3": 13.3, "Bader_charge_e": -0.5}, "over_the_lowest_form_eV": {"r²SCAN+rVV10": 0.0}}, {"form": "B", "C": {"height_A": -0.74, "neighbours_A": {"Ir": [1.91, 1.92, 1.92]}, "next_atom_beyond_those_A": 2.72, "Voronoi_volume_A3": 13.3, "Bader_charge_e": -0.5}, "over_the_lowest_form_eV": {"r²SCAN+rVV10": 0.05}}, {"form": "C", "C": {"height_A": -0.74, "neighbours_A": {"Ir": [1.92, 1.92, 1.92]}, "next_atom_beyond_those_A": 2.73, "Voronoi_volume_A3": 13.3, "Bader_charge_e": -0.5}, "over_the_lowest_form_eV": {"r²SCAN+rVV10": 0.07}}, {"form": "D", "C": {"height_A": -0.75, "neighbours_A": {"Ir": [1.92, 1.92, 1.92]}, "next_atom_beyond_those_A": 2.97, "Voronoi_volume_A3": 13.2, "Bader_charge_e": -0.5}, "over_the_lowest_form_eV": {"r²SCAN+rVV10": 0.11}}, {"form": "E", "C": {"height_A": -0.74, "neighbours_A": {"Ir": [1.91, 1.91, 1.91]}, "next_atom_beyond_those_A": 2.7, "Voronoi_volume_A3": 13.2, "Bader_charge_e": -0.51}, "over_the_lowest_form_eV": {"r²SCAN+rVV10": 0.29}}, {"form": "F", "C": {"height_A": -0.74, "neighbours_A": {"Ir": [1.91, 1.91, 1.91]}, "next_atom_beyond_those_A": 2.71, "Voronoi_volume_A3": 13.1, "Bader_charge_e": -0.51}, "over_the_lowest_form_eV": {"r²SCAN+rVV10": 0.29}}, {"form": "G", "C": {"height_A": -0.75, "neighbours_A": {"Ir": [1.91, 1.91, 1.91]}, "next_atom_beyond_those_A": 2.65, "Voronoi_volume_A3": 13.2, "Bader_charge_e": -0.51}, "over_the_lowest_form_eV": {"r²SCAN+rVV10": 0.32}}], "lowest_form_over_the_lowest_state_of_C_here_eV": {"r²SCAN+rVV10": 0.0, "rev-vdW-DF2": 0.0, "RPBE+D4": 0.0}, "main_hops": [{"hop": 1, "between_forms": ["B", "F"], "atoms_that_move_A": [["C", 1.55]], "C_at_the_top": {"height_A": -0.64, "neighbours_A": {"Ir": [1.83, 1.84]}, "next_atom_beyond_those_A": 2.57, "Voronoi_volume_A3": 13.7, "Bader_charge_e": -0.45}, "top_over_its_two_ends_eV": {"r²SCAN+rVV10": [0.82, 0.58]}, "top_over_the_lowest_form_eV": {"r²SCAN+rVV10": 0.88}}, {"hop": 2, "between_forms": ["C", "G"], "atoms_that_move_A": [["C", 1.57]], "C_at_the_top": {"height_A": -0.64, "neighbours_A": {"Ir": [1.83, 1.83]}, "next_atom_beyond_those_A": 2.57, "Voronoi_volume_A3": 13.8, "Bader_charge_e": -0.45}, "top_over_its_two_ends_eV": {"r²SCAN+rVV10": [0.82, 0.57]}, "top_over_the_lowest_form_eV": {"r²SCAN+rVV10": 0.89}}, {"hop": 3, "between_forms": ["C", "E"], "atoms_that_move_A": [["C", 1.59]], "C_at_the_top": {"height_A": -0.64, "neighbours_A": {"Ir": [1.83, 1.84]}, "next_atom_beyond_those_A": 2.58, "Voronoi_volume_A3": 13.6, "Bader_charge_e": -0.45}, "top_over_its_two_ends_eV": {"r²SCAN+rVV10": [0.84, 0.62]}, "top_over_the_lowest_form_eV": {"r²SCAN+rVV10": 0.91}}, {"hop": 4, "between_forms": ["G", "D"], "atoms_that_move_A": [["C", 1.56]], "C_at_the_top": {"height_A": -0.65, "neighbours_A": {"Ir": [1.83, 1.83]}, "next_atom_beyond_those_A": 2.57, "Voronoi_volume_A3": 13.7, "Bader_charge_e": -0.45}, "top_over_its_two_ends_eV": {"r²SCAN+rVV10": [0.61, 0.82]}, "top_over_the_lowest_form_eV": {"r²SCAN+rVV10": 0.93}}], "lowest_route_along_[-101]": {"hops_in_a_repeat": 10, "repeat_A": {"[-101]": 6.78, "[1-21]": 7.04}, "highest_hop": 4, "migration_barrier_eV": {"r²SCAN+rVV10": 0.93, "rev-vdW-DF2": 0.89, "RPBE+D4": 0.96}}, "lowest_route_along_[1-21]": {"hops_in_a_repeat": 10, "repeat_A": {"[-101]": 6.78, "[1-21]": 7.04}, "highest_hop": 4, "migration_barrier_eV": {"r²SCAN+rVV10": 0.93, "rev-vdW-DF2": 0.89, "RPBE+D4": 0.96}}}], "result": {"in the perfect crystal": {"carried_in_r²SCAN+rVV10_by": "C as an interstitial", "activation_energy_eV": {"r²SCAN+rVV10": 1.61, "rev-vdW-DF2": 1.57, "RPBE+D4": 1.78}}, "along [-101]": {"carried_in_r²SCAN+rVV10_by": "C as an interstitial", "activation_energy_eV": {"r²SCAN+rVV10": 0.93, "rev-vdW-DF2": 0.89, "RPBE+D4": 0.96}}, "along [1-21]": {"carried_in_r²SCAN+rVV10_by": "C as an interstitial", "activation_energy_eV": {"r²SCAN+rVV10": 0.93, "rev-vdW-DF2": 0.89, "RPBE+D4": 0.96}}, "segregation_energy_eV_negative_if_bound": {"r²SCAN+rVV10": -2.25, "rev-vdW-DF2": -2.02, "RPBE+D4": -2.21}, "easiest_top_over_the_lowest_state_in_the_perfect_crystal_eV": {"r²SCAN+rVV10": -1.32, "rev-vdW-DF2": -1.13, "RPBE+D4": -1.25}, "easiest_direction_less_the_perfect_crystal_eV": {"r²SCAN+rVV10": -0.68, "rev-vdW-DF2": -0.68, "RPBE+D4": -0.82}, "agreement": "The methods agree on the sign. In r²SCAN+rVV10, rev-vdW-DF2 and RPBE+D4 the activation energy is lower along the interface. They span 0.14 eV, or 17% of the largest.", "with_the_segregation_energy_counted": {"about": "That difference plus the segregation energy is the change in the activation energy of the flux of C, while it's dilute and in equilibrium with the perfect crystal. A strongly bound one soon fills its sites, and then gains less.", "easiest_direction_less_the_perfect_crystal_eV": {"r²SCAN+rVV10": -2.93, "rev-vdW-DF2": -2.7, "RPBE+D4": -3.03}, "agreement": "The methods agree on the sign. In r²SCAN+rVV10, rev-vdW-DF2 and RPBE+D4 that flux has a lower activation energy along the interface. They span 0.33 eV, or 11% of the largest."}, "log10_rates": {"about": "The common logarithm of (kT/h) exp(−E/kT), per second, with that activation energy as E. The prefactor is assumed, and entropies and correlation are left out, so it may be off by a few powers of ten.", "at_100_C": {"easiest direction": {"r²SCAN+rVV10": 0.3, "rev-vdW-DF2": 0.9, "RPBE+D4": -0.1, "spread": 1.0}, "perfect crystal": {"r²SCAN+rVV10": -8.9, "rev-vdW-DF2": -8.3, "RPBE+D4": -11.2, "spread": 2.9}}, "at_400_C": {"easiest direction": {"r²SCAN+rVV10": 6.2, "rev-vdW-DF2": 6.5, "RPBE+D4": 6.0, "spread": 0.5}, "perfect crystal": {"r²SCAN+rVV10": 1.1, "rev-vdW-DF2": 1.4, "RPBE+D4": -0.2, "spread": 1.6}}}}, "structures": {"of": "C as an interstitial, at the interface, relaxed in r²SCAN+rVV10", "cell_A": [[9.4881, 2.3477, 0.0], [-6.7772, 7.0431, 0.0], [0.0, 0.0, 21.2201]], "interface_at_z_A": 10.61, "symbols": "Ir Ir Ir Ir Ir Ir Ir Ir Ir Ir Ir Ir Ir C C C C C C C C C C C C C C C C C C C C C C C C C C C C C C C C Ir Ir Ir Ir Ir Ir Ir Ir Ir Ir Ir Ir Ir Ir Ir Ir Ir Ir Ir Ir Ir Ir Ir Ir Ir Ir Ir Ir Ir Ir Ir Ir Ir Ir Ir Ir Ir Ir Ir Ir Ir Ir Ir Ir Ir Ir Ir Ir Ir Ir Ir Ir Ir Ir Ir Ir Ir Ir Ir Ir Ir Ir Ir Ir Ir C C C C C C C C C C C C C C C C C C C C C C C C C C C C C C C C C", "lowest_form_A": [[2.71, 9.38, 19.13], [-1.36, 2.33, 19.13], [-2.71, 4.68, 19.13], [-4.07, 7.03, 19.13], [1.35, 2.34, 19.13], [0.0, 4.69, 19.13], [-1.36, 7.03, 19.13], [4.06, 2.34, 19.13], [2.71, 4.69, 19.13], [1.36, 7.03, 19.13], [6.78, 2.33, 19.13], [5.42, 4.68, 19.13], [4.07, 7.03, 19.13], [-4.4, 7.62, 15.68], [3.39, 1.55, 15.66], [-2.71, 5.86, 15.68], [-1.7, 6.84, 15.68], [-2.03, 8.21, 15.66], [5.76, 2.14, 15.66], [-1.02, 4.1, 15.68], [-0.0, 5.08, 15.68], [-0.34, 6.44, 15.68], [0.68, 7.42, 15.68], [0.34, 8.79, 15.68], [8.13, 2.73, 15.68], [0.68, 2.34, 15.68], [1.7, 3.31, 15.66], [1.36, 4.68, 15.66], [2.37, 5.66, 15.66], [2.03, 7.03, 15.68], [3.05, 8.01, 15.68], [2.71, 9.38, 15.7], [1.02, 0.97, 15.68], [3.05, 2.92, 15.64], [4.07, 3.9, 15.63], [3.73, 5.27, 15.64], [4.74, 6.25, 15.66], [4.4, 7.62, 15.68], [-4.07, 6.25, 15.68], [5.42, 3.51, 15.64], [6.44, 4.49, 15.66], [6.1, 5.86, 15.66], [-2.37, 4.49, 15.68], [7.79, 4.1, 15.68], [-0.68, 2.73, 15.68], [-5.42, 6.25, 0.08], [-0.0, 1.55, 0.08], [-1.36, 3.9, 0.08], [-2.71, 6.25, 0.08], [2.71, 1.55, 0.08], [1.35, 3.9, 0.08], [-0.0, 6.25, 0.08], [5.42, 1.55, 0.08], [4.06, 3.9, 0.08], [2.71, 6.25, 0.08], [1.35, 8.6, 0.08], [6.77, 3.9, 0.08], [5.42, 6.25, 0.08], [-4.07, 5.47, 2.28], [1.35, 0.77, 2.28], [-0.0, 3.12, 2.28], [-1.36, 5.46, 2.28], [-2.72, 7.81, 2.28], [2.7, 3.11, 2.28], [1.35, 5.47, 2.28], [-0.0, 7.81, 2.28], [5.42, 3.12, 2.28], [4.06, 5.47, 2.28], [2.7, 7.82, 2.28], [8.13, 3.12, 2.28], [-2.71, 3.12, 2.28], [-2.72, 4.69, 4.5], [-4.07, 7.03, 4.5], [1.36, 2.34, 4.5], [-0.01, 4.68, 4.5], [-1.36, 7.03, 4.5], [4.07, 2.33, 4.5], [2.71, 4.68, 4.5], [1.35, 7.02, 4.5], [6.77, 2.33, 4.5], [5.41, 4.68, 4.5], [4.06, 7.02, 4.5], [2.71, 9.37, 4.5], [-1.37, 2.34, 4.5], [-1.36, 3.89, 6.7], [-2.72, 6.25, 6.7], [2.7, 1.56, 6.7], [1.34, 3.88, 6.7], [-0.01, 6.24, 6.7], [5.42, 1.55, 6.7], [4.06, 3.89, 6.7], [2.7, 6.24, 6.7], [1.36, 8.6, 6.7], [6.78, 3.9, 6.7], [5.42, 6.25, 6.7], [-5.44, 6.26, 6.71], [-0.01, 1.55, 6.67], [-0.02, 3.21, 8.92], [-1.38, 5.47, 8.88], [-2.7, 7.82, 8.88], [2.75, 3.14, 8.86], [1.35, 5.47, 8.88], [-0.01, 7.79, 8.88], [5.4, 3.11, 8.88], [4.06, 5.46, 8.87], [2.7, 7.76, 8.86], [8.04, 3.06, 8.91], [-2.77, 3.14, 8.86], [-4.07, 5.45, 8.88], [1.43, 0.72, 8.92], [-4.41, 7.62, 12.41], [-3.05, 7.23, 12.36], [-2.72, 5.86, 12.36], [-1.36, 5.47, 12.35], [-2.04, 8.21, 12.35], [-0.68, 7.82, 12.36], [-1.02, 4.1, 12.4], [0.34, 3.71, 12.43], [-0.34, 6.45, 12.36], [1.01, 6.06, 12.36], [0.34, 8.8, 12.39], [1.69, 8.41, 12.42], [0.68, 2.34, 12.48], [2.03, 1.95, 12.43], [1.35, 4.69, 12.38], [2.71, 4.3, 12.37], [2.03, 7.04, 12.38], [3.39, 6.64, 12.37], [2.71, 9.38, 12.47], [-5.43, 6.64, 12.43], [3.05, 2.93, 12.37], [4.4, 2.54, 12.35], [3.72, 5.28, 12.35], [5.08, 4.88, 12.35], [4.4, 7.62, 12.38], [-3.73, 4.88, 12.36], [5.42, 3.51, 12.36], [6.78, 3.12, 12.4], [6.1, 5.86, 12.36], [-2.04, 3.12, 12.4], [7.79, 4.1, 12.45], [-0.34, 1.36, 12.49], [-0.01, 1.54, 9.88]], "top_of_the_easiest_route_A": [[2.71, 9.38, 19.13], [-1.36, 2.33, 19.13], [-2.71, 4.68, 19.13], [-4.07, 7.03, 19.13], [1.35, 2.34, 19.13], [0.0, 4.69, 19.13], [-1.36, 7.03, 19.13], [4.06, 2.34, 19.13], [2.71, 4.69, 19.13], [1.36, 7.03, 19.13], [6.78, 2.33, 19.13], [5.42, 4.68, 19.13], [4.07, 7.03, 19.13], [-4.4, 7.62, 15.68], [3.39, 1.55, 15.66], [-2.71, 5.86, 15.68], [-1.7, 6.84, 15.68], [-2.03, 8.21, 15.66], [5.76, 2.14, 15.66], [-1.02, 4.1, 15.68], [0.0, 5.08, 15.68], [-0.34, 6.44, 15.68], [0.68, 7.42, 15.68], [0.34, 8.79, 15.68], [8.13, 2.73, 15.68], [0.68, 2.34, 15.68], [1.7, 3.31, 15.66], [1.36, 4.68, 15.66], [2.37, 5.66, 15.66], [2.03, 7.03, 15.68], [3.05, 8.01, 15.68], [2.71, 9.38, 15.7], [1.02, 0.97, 15.68], [3.05, 2.92, 15.64], [4.07, 3.9, 15.63], [3.73, 5.27, 15.64], [4.74, 6.25, 15.66], [4.4, 7.62, 15.68], [-4.07, 6.25, 15.68], [5.42, 3.51, 15.64], [6.44, 4.49, 15.66], [6.1, 5.86, 15.66], [-2.37, 4.49, 15.68], [7.79, 4.1, 15.68], [-0.68, 2.73, 15.68], [-5.42, 6.25, 0.08], [-0.0, 1.56, 0.08], [-1.36, 3.9, 0.08], [-2.71, 6.25, 0.08], [2.71, 1.56, 0.08], [1.35, 3.9, 0.08], [-0.0, 6.25, 0.08], [5.42, 1.55, 0.08], [4.06, 3.9, 0.08], [2.71, 6.25, 0.08], [1.35, 8.6, 0.08], [6.78, 3.9, 0.08], [5.42, 6.25, 0.08], [-4.07, 5.47, 2.27], [1.35, 0.77, 2.27], [-0.0, 3.12, 2.27], [-1.36, 5.47, 2.28], [-2.71, 7.82, 2.28], [2.71, 3.12, 2.28], [1.36, 5.47, 2.27], [0.0, 7.82, 2.28], [5.42, 3.12, 2.27], [4.06, 5.47, 2.27], [2.71, 7.82, 2.27], [8.13, 3.12, 2.27], [-2.72, 3.12, 2.28], [-2.7, 4.69, 4.48], [-4.07, 7.02, 4.48], [1.35, 2.33, 4.5], [-0.0, 4.68, 4.5], [-1.35, 7.03, 4.51], [4.06, 2.33, 4.5], [2.71, 4.68, 4.5], [1.35, 7.04, 4.5], [6.77, 2.34, 4.5], [5.42, 4.69, 4.49], [4.06, 7.03, 4.5], [2.71, 9.38, 4.5], [-1.36, 2.34, 4.5], [-1.36, 3.9, 6.69], [-2.71, 6.25, 6.69], [2.71, 1.54, 6.68], [1.36, 3.9, 6.7], [0.01, 6.24, 6.71], [5.41, 1.57, 6.7], [4.06, 3.9, 6.68], [2.71, 6.24, 6.7], [1.35, 8.6, 6.69], [6.76, 3.91, 6.7], [5.42, 6.25, 6.68], [-5.43, 6.24, 6.69], [-0.0, 1.55, 6.69], [-0.06, 3.1, 8.86], [-1.36, 5.47, 8.86], [-2.71, 7.8, 8.86], [2.6, 3.0, 8.91], [1.31, 5.48, 8.9], [-0.01, 7.82, 8.87], [5.44, 3.12, 8.89], [4.1, 5.62, 8.91], [2.67, 7.86, 8.86], [8.11, 3.13, 8.86], [-2.7, 3.14, 8.86], [-4.05, 5.5, 8.87], [1.32, 0.73, 8.87], [-4.41, 7.62, 12.41], [-3.05, 7.23, 12.38], [-2.71, 5.86, 12.37], [-1.36, 5.47, 12.36], [-2.04, 8.21, 12.39], [-0.68, 7.82, 12.37], [-1.02, 4.1, 12.37], [0.34, 3.71, 12.4], [-0.34, 6.45, 12.37], [1.02, 6.06, 12.41], [0.34, 8.79, 12.39], [1.69, 8.4, 12.4], [0.68, 2.34, 12.42], [2.03, 1.95, 12.44], [1.35, 4.68, 12.45], [2.71, 4.29, 12.51], [2.03, 7.03, 12.43], [3.39, 6.64, 12.46], [2.71, 9.38, 12.41], [-5.42, 6.64, 12.4], [3.05, 2.92, 12.49], [4.4, 2.53, 12.45], [3.73, 5.28, 12.51], [5.08, 4.88, 12.47], [4.4, 7.62, 12.42], [-3.73, 4.88, 12.39], [5.42, 3.51, 12.44], [6.78, 3.12, 12.4], [6.1, 5.86, 12.41], [-2.04, 3.12, 12.38], [7.79, 4.1, 12.39], [-0.34, 1.36, 12.4], [3.34, 4.32, 9.96]]}, "run_times": ["r²SCAN+rVV10 stresses of the perfect crystal, for its lattice, in the DFT code (1 atoms): 8 s on 16 vCPUs (AMD EPYC).", "search for forms and paths on the learned potential PET-MAD, 13 runs (108 to 143 atoms): 1 to 356 s each on 8 vCPUs (AMD EPYC, AMD EPYC 9755, Intel Xeon).", "search for forms and paths on the learned potential PET-MAD, 2 runs (142 to 143 atoms): 23 to 2,210 s each on 16 vCPUs (AMD EPYC, AMD EPYC 9755).", "force constants on the learned potential PET-MAD, from which DFT's optimiser starts, 15 runs (142 to 143 atoms): 44 to 106 s each on 8 vCPUs (AMD EPYC, AMD EPYC 9755, Intel Xeon).", "r²SCAN+rVV10 relaxations of forms, paths and saddles in the DFT code, 14 runs (142 to 143 atoms): 17 to 75 s each on one H100.", "r²SCAN+rVV10 single point, with a search for lower electronic states, in the DFT code, 3 runs (108 to 142 atoms): 43 to 47 s each on one H100.", "rev-vdW-DF2 stresses of the perfect crystal, for its lattice, in the DFT code (1 atoms): 9 s on 16 vCPUs (AMD EPYC).", "rev-vdW-DF2 single point, with a search for lower electronic states, in the DFT code, 9 runs (108 to 143 atoms): 19 to 28 s each on one H100.", "RPBE+D4 stresses of the perfect crystal, for its lattice, in the DFT code (1 atoms): 8 s on 16 vCPUs (AMD EPYC).", "RPBE+D4 single point, with a search for lower electronic states, in the DFT code, 9 runs (108 to 143 atoms): 17 to 30 s each on one H100.", "r²SCAN+rVV10 relaxations of forms, paths and saddles in the DFT code, 7 runs (108 to 143 atoms): 348 to 2,009 s each on 8 vCPUs (AMD EPYC 9755, Intel Xeon 6975P-C).", "r²SCAN+rVV10 single point, with a search for lower electronic states, in the DFT code, 14 runs (109 to 143 atoms): 545 to 1,349 s each on 16 vCPUs (AMD EPYC, AMD EPYC 9755, Intel Xeon, Intel Xeon 6975P-C, Intel Xeon Platinum 8488C).", "r²SCAN+rVV10 single point, with a search for lower electronic states, in the DFT code, 2 runs (108 to 142 atoms): 38 to 41 s each on one H200.", "rev-vdW-DF2 single point, with a search for lower electronic states, in the DFT code, 2 runs (108 to 142 atoms): 20 s each on one H200.", "RPBE+D4 single point, with a search for lower electronic states, in the DFT code, 2 runs (108 to 142 atoms): 16 to 23 s each on one H200."]}